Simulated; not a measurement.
{"series": "Diffusion of Au along the Σ11 (113)[1-10] symmetric tilt boundary of metals", "what_changes": "the host", "about": "These values are gathered from the members' own records, and the series may have further members that aren't given here. A pair of members is compared in the methods that have both. The methods disagree on it if two put it in opposite orders, each by more than any stated margin, and it's otherwise too close to tell if one is within that margin. Signs are counted likewise. A percentage is null where the mean size is within the margin. Agreement between methods doesn't show that they're right.", "quantities": [{"quantity": "activation energy in the easiest direction, in eV", "methods_and_checks": ["r²SCAN forms and saddles in the DFT code, from a learned potential's search, with the other methods as single points on those structures, scaled to their own lattices. They're at 0 K, with one defect in a small periodic cell. Each activation energy counts from the lowest state in its own cell, so a boundary that binds the mover can have a higher one than the crystal and still carry more. H, B, C, N and O were made to travel only as interstitials. This sort missed its lab check, of activation energies in metals. Differences between guests in one metal were off by 0.41 eV, or 148% of their measured size. Differences between metals' self-diffusion were off by 0.50 eV, or 54% of their measured size. Most guests' measurements are of the triple product, which includes segregation, and were compared with the route's top over the guest in the perfect crystal. The median of three of our higher-energy boundaries stood for a polycrystal. Each was taken in its easiest direction, though a real polycrystal needs the harder ones too."], "members": [{"member": "Cu (fcc)", "r²SCAN": 1.33, "PBEsol": 1.43, "RPBE": 1.14}, {"member": "Rh (fcc)", "r²SCAN": 2.48, "PBEsol": 2.71, "RPBE": 2.29}, {"member": "Ir (fcc)", "r²SCAN": 2.71, "PBEsol": 2.97, "RPBE": 2.55}], "agreement": {"margin": 0.05, "all methods": {"on_each_member's_sign": {"agree": 3, "disagree": 0}, "on_each_pair's_order": {"agree": 3, "disagree": 0}}, "PBEsol against r²SCAN": {"on_each_member's_sign": {"agree": 3, "disagree": 0}, "on_each_pair's_order": {"agree": 3, "disagree": 0}, "mean_difference": 0.197, "mean_absolute_difference_as_percent_of_the_mean_size": 9.0, "mean_absolute_difference_in_changes_between_members_as_percent_of_their_mean_size": 11.6}, "RPBE against r²SCAN": {"on_each_member's_sign": {"agree": 3, "disagree": 0}, "on_each_pair's_order": {"agree": 3, "disagree": 0}, "mean_difference": -0.18, "mean_absolute_difference_as_percent_of_the_mean_size": 8.3, "mean_absolute_difference_in_changes_between_members_as_percent_of_their_mean_size": 2.2}}}, {"quantity": "segregation energy of the lowest state, in eV (negative where it's bound)", "methods_and_checks": ["r²SCAN forms and saddles in the DFT code, from a learned potential's search, with the other methods as single points on those structures, scaled to their own lattices. They're at 0 K, with one defect in a small periodic cell. Each activation energy counts from the lowest state in its own cell, so a boundary that binds the mover can have a higher one than the crystal and still carry more. H, B, C, N and O were made to travel only as interstitials. This sort missed its lab check, of activation energies in metals. Differences between guests in one metal were off by 0.41 eV, or 148% of their measured size. Differences between metals' self-diffusion were off by 0.50 eV, or 54% of their measured size. Most guests' measurements are of the triple product, which includes segregation, and were compared with the route's top over the guest in the perfect crystal. The median of three of our higher-energy boundaries stood for a polycrystal. Each was taken in its easiest direction, though a real polycrystal needs the harder ones too."], "members": [{"member": "Cu (fcc)", "r²SCAN": -0.26, "PBEsol": -0.25, "RPBE": -0.2}, {"member": "Rh (fcc)", "r²SCAN": -0.33, "PBEsol": -0.32, "RPBE": -0.3}, {"member": "Ir (fcc)", "r²SCAN": -0.43, "PBEsol": -0.43, "RPBE": -0.42}], "agreement": {"margin": 0.05, "all methods": {"on_each_member's_sign": {"agree": 3, "disagree": 0}, "on_each_pair's_order": {"agree": 3, "disagree": 0}}, "PBEsol against r²SCAN": {"on_each_member's_sign": {"agree": 3, "disagree": 0}, "on_each_pair's_order": {"agree": 3, "disagree": 0}, "mean_difference": 0.00667, "mean_absolute_difference_as_percent_of_the_mean_size": 2.0, "mean_absolute_difference_in_changes_between_members_as_percent_of_their_mean_size": 5.9}, "RPBE against r²SCAN": {"on_each_member's_sign": {"agree": 3, "disagree": 0}, "on_each_pair's_order": {"agree": 3, "disagree": 0}, "mean_difference": 0.0333, "mean_absolute_difference_as_percent_of_the_mean_size": 9.8, "mean_absolute_difference_in_changes_between_members_as_percent_of_their_mean_size": 29.4}}}, {"quantity": "activation energy in the easiest direction less the perfect crystal's, in eV", "methods_and_checks": ["r²SCAN forms and saddles in the DFT code, from a learned potential's search, with the other methods as single points on those structures, scaled to their own lattices. They're at 0 K, with one defect in a small periodic cell. Each activation energy counts from the lowest state in its own cell, so a boundary that binds the mover can have a higher one than the crystal and still carry more. H, B, C, N and O were made to travel only as interstitials. This sort missed its lab check, of activation energies in metals. Differences between guests in one metal were off by 0.41 eV, or 148% of their measured size. Differences between metals' self-diffusion were off by 0.50 eV, or 54% of their measured size. Most guests' measurements are of the triple product, which includes segregation, and were compared with the route's top over the guest in the perfect crystal. The median of three of our higher-energy boundaries stood for a polycrystal. Each was taken in its easiest direction, though a real polycrystal needs the harder ones too."], "members": [{"member": "Cu (fcc)", "r²SCAN": -0.46, "PBEsol": -0.5, "RPBE": -0.43}, {"member": "Rh (fcc)", "r²SCAN": -0.96, "PBEsol": -1.1, "RPBE": -0.91}, {"member": "Ir (fcc)", "r²SCAN": -1.25, "PBEsol": -1.37, "RPBE": -1.17}], "agreement": {"margin": 0.05, "all methods": {"on_each_member's_sign": {"agree": 3, "disagree": 0}, "on_each_pair's_order": {"agree": 3, "disagree": 0}}, "PBEsol against r²SCAN": {"on_each_member's_sign": {"agree": 3, "disagree": 0}, "on_each_pair's_order": {"agree": 3, "disagree": 0}, "mean_difference": -0.1, "mean_absolute_difference_as_percent_of_the_mean_size": 11.2, "mean_absolute_difference_in_changes_between_members_as_percent_of_their_mean_size": 12.7}, "RPBE against r²SCAN": {"on_each_member's_sign": {"agree": 3, "disagree": 0}, "on_each_pair's_order": {"agree": 3, "disagree": 0}, "mean_difference": 0.0533, "mean_absolute_difference_as_percent_of_the_mean_size": 6.0, "mean_absolute_difference_in_changes_between_members_as_percent_of_their_mean_size": 6.3}}}, {"quantity": "activation energy of that mover's dilute flux in the easiest direction less the perfect crystal's, in eV (with the segregation energy counted)", "methods_and_checks": ["r²SCAN forms and saddles in the DFT code, from a learned potential's search, with the other methods as single points on those structures, scaled to their own lattices. They're at 0 K, with one defect in a small periodic cell. Each activation energy counts from the lowest state in its own cell, so a boundary that binds the mover can have a higher one than the crystal and still carry more. H, B, C, N and O were made to travel only as interstitials. This sort missed its lab check, of activation energies in metals. Differences between guests in one metal were off by 0.41 eV, or 148% of their measured size. Differences between metals' self-diffusion were off by 0.50 eV, or 54% of their measured size. Most guests' measurements are of the triple product, which includes segregation, and were compared with the route's top over the guest in the perfect crystal. The median of three of our higher-energy boundaries stood for a polycrystal. Each was taken in its easiest direction, though a real polycrystal needs the harder ones too."], "members": [{"member": "Cu (fcc)", "r²SCAN": -0.72, "PBEsol": -0.76, "RPBE": -0.63}, {"member": "Rh (fcc)", "r²SCAN": -1.29, "PBEsol": -1.42, "RPBE": -1.21}, {"member": "Ir (fcc)", "r²SCAN": -1.68, "PBEsol": -1.8, "RPBE": -1.59}], "agreement": {"margin": 0.05, "all methods": {"on_each_member's_sign": {"agree": 3, "disagree": 0}, "on_each_pair's_order": {"agree": 3, "disagree": 0}}, "PBEsol against r²SCAN": {"on_each_member's_sign": {"agree": 3, "disagree": 0}, "on_each_pair's_order": {"agree": 3, "disagree": 0}, "mean_difference": -0.0967, "mean_absolute_difference_as_percent_of_the_mean_size": 7.9, "mean_absolute_difference_in_changes_between_members_as_percent_of_their_mean_size": 9.4}, "RPBE against r²SCAN": {"on_each_member's_sign": {"agree": 3, "disagree": 0}, "on_each_pair's_order": {"agree": 3, "disagree": 0}, "mean_difference": 0.0867, "mean_absolute_difference_as_percent_of_the_mean_size": 7.0, "mean_absolute_difference_in_changes_between_members_as_percent_of_their_mean_size": 1.0}}}]}